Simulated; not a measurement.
{"formula": "MgSb", "space_group": "Pbca", "property": "effective masses", "method": {"name": "r²SCAN+rVV10 without spin–orbit coupling or phonons, as the bare bands' conductivity masses, averaged over each edge's carriers at 300 K", "program": "The DFT code and BoltzTraP2 26.3.1", "known_error": "In our tests against HSE06 with spin–orbit coupling, r²SCAN's mean masses were 8% off for the electrons of 12 semiconductors and 13% off for the holes of nine, which were mostly too light."}, "notes": ["A carrier's mass is the harmonic mean over directions.", "The distance to the next band is the least at one k-point, among the states within 0.1 eV of the edge.", "Spin–orbit coupling on its heavy atoms can change the masses markedly.", "Spin–orbit coupling splits a degenerate valence top, and can make the holes' density-of-states mass lighter.", "Coordinates of k are in the reciprocal axes of the conventional cell.", "The remaining notes are on the crystal's structure and ground state.", "Without spin–orbit coupling, a narrow gap in r²SCAN+rVV10 of a compound of Sb, Te, Hg or Tl can be too wide as well as too narrow."], "structure": {"cell": {"a": 6.295, "b": 8.444, "c": 8.501}, "sites": [["Mg", "8c", 0.0302, 0.1227, 0.1439], ["Sb", "8c", 0.1534, 0.5742, 0.9016]], "relaxed_in": "r²SCAN+rVV10", "starting_structure": "a guess, made by putting other elements into another crystal's structure, and relaxing or resizing it with learned potentials"}, "values": {"electron_mass_mₑ": 0.37, "electron_masses_by_direction_mₑ": {"along b": 0.3, "along a": 0.31, "along c": 0.67}, "electron_density_of_states_mass_mₑ": 1.4, "effective_density_of_conduction_states_at_300_K_per_cm3": 4.2e+19, "conduction_bottom_at": "near k = (0.27, 0.27, 0.11)", "distance_to_the_next_conduction_band_eV": 0.18, "hole_mass_mₑ": 0.57, "hole_masses_by_direction_mₑ": {"along c": 0.42, "along a": 0.57, "along b": 0.84}, "hole_density_of_states_mass_mₑ": 1.1, "effective_density_of_valence_states_at_300_K_per_cm3": 3e+19, "valence_top_at": "zone-boundary point k = (0.5, 0, 0)", "distance_to_the_next_valence_band_eV": 0.0}, "ground_state": {"method": "r²SCAN+rVV10", "program": "dft", "energy_above_hull_meV_per_atom": 44, "magnetic_order": "none"}, "notes_on_the_results": {"notes": ["Two bands meet at the valence top."]}, "run_times": {"this_property": ["r²SCAN+rVV10 single point with band energies, 6 runs (16 atoms, 24 k-points): from 12 s (bands at 30 k-points) to 30 s (bands at 320 k-points) on 16 vCPUs (AMD EPYC), summing to 2.4 min.", "r²SCAN+rVV10 single point with band energies (16 atoms, 24 k-points, bands at 1 k-point): 10 s on 4 vCPUs (AMD EPYC).", "BoltzTraP2, band interpolation and Boltzmann transport (16 atoms, 8 bands, 687 irreducible k-points): 12 s on 4 vCPUs (AMD EPYC).", "Together these used 39 vCPU-minutes."]}}